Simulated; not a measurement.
{"material": "Fd-3m TiW(100) [bcc (100)] on Pnma BiF₃(010)", "family": "metals on semiconductors and insulators", "design": {"substrate": "BiF3", "film": "TiW", "fit": 1}, "method": "One abrupt interface between two stoichiometric slabs in vacuum, at 0 K, with the film strained to the substrate. Indices are on the axes of each space group's standard setting. Each crystal was relaxed beforehand in r²SCAN+rVV10 in VASP. The learned potential PET-MAD ranked its faces and endings, and with D3 chose the arrangement, and but for magnetic metals and some other magnets set the film's thinning and inner displacements and each slab's far face, which DFT holds as they are. r²SCAN+rVV10 in our DFT code (PAW, 480 eV, dipole correction) relaxed up to 6 Å on each side of the interface, and the same atoms of each slab alone, for up to three pairs of endings. The values are those of the pair with the highest work of separation less the cost of its two cuts, which is the potential's less what the bare slabs gain in DFT. Band edges are those of the unstrained bulk crystals in HSE06, plus any spin–orbit shift, lined up by the atoms' potentials in each slab's middle, and followed to the interface along any field there. The spin–orbit shifts of BiF₃ are HSE06's own, on that build. They're how far the whole zone's edges move, against the mean potential, when the coupling is turned on.", "check_against_measurements": {"summary": "The barriers were compared with published measurements on 249 pairs, whatever face was measured and with a pair's two barriers related by its measured gap, and were 0.45 eV off for electrons and 0.53 for holes (root mean square), with the largest misses on wide gaps. Their differences between two substrates under one metal beat predicting none, though for electrons only narrowly without the gaps of over 5 eV, but those between two metals on one substrate didn't: they were 0.44 eV off against 0.38, though 70% of those measured at 0.2 eV or more had the right sign. The works were compared with those of 62 pairs, mostly from liquid drops on ceramics or glass and then raised by 28% (the median by which the solid metals' calculated surface energies exceed their liquids' measured surface tensions), and were 0.76 J/m² too high on average, most of all on nitrides, SiC and diamond, and their differences were worse than predicting none (1.04 against 0.54 J/m²). The dipole is unchecked. Where two metals' barriers were calculated to differ by 0.65 eV or more, the measured difference was typically a third of that, so a ranking of metals is the calculation's, and may not hold in real contacts. The 25 electron barriers that were calculated at 0.6 eV or less, with 1.5 eV or more for holes, were 0.5 eV too low on average. About a fifth of the library was added after this comparison: most of its magnets, ordered alloys and semimetals, every crystal of over 24 atoms, and those with Pr, Nd or a noble gas. Eleven electron barriers with those metals, seven of them Cr's, were then 0.77 eV off, or 0.43 without Cr on BN, which was 2.2 eV too low. Three more were stopped unfinished.", "properties": {"electron barrier": {"bar": "missed, with an error in a change of substrate of 0.63 eV, against a bar of 0.40 and 1.31 for predicting no change", "least_change_taken_as_resolved": "0.65 eV"}, "hole barrier": {"bar": "missed, with an error in a change of substrate of 0.80 eV, against a bar of 0.40 and 1.71 for predicting no change", "least_change_taken_as_resolved": "0.8 eV"}}, "failed": {"a barrier's change between two metals on one substrate": "an error of 0.44 eV, against a bar of 0.40 and 0.38 for predicting no change", "work of separation": "an error in a change of 1.04 J/m², against a bar of 0.45 and 0.54 for predicting no change"}}, "known_limit": "Against measurements of liquid metals on crystals with a gap, this method's works of separation did worse than predicting no change. They are those of ideal, clean faces, and can be many times the measured ones, above all on diamond, SiC and nitrides.", "warnings": ["TiW is a small ordered cell, which stands for a crystal whose mixed atoms are usually disordered.", "Nothing tests how far the two crystals would react in time, or whether this interface could be grown. Other faces, endings or oxygen contents can give very different values."], "caution": "Some of these results are doubtful; see the notes after them.", "substrate": {"formula": "BiF3", "space_group": "Pnma", "lattice_lengths_A": [6.781, 7.146, 4.369], "face": "(010)", "cells_in_the_ending": 1, "outer_planes_before_relaxing": "F₂, Bi₂F₂ at 1.3 Å, F₂ at 2.6 Å", "on_the_relaxed_bare_face": "each element's outermost atom lies at a depth of 0.0 Å for F and 1.3 Å for Bi", "hse06_gap_eV": 5.42, "r2scan_rvv10_gap_without_spin_orbit_coupling_eV": 5.67, "spin_orbit_coupling_included": true, "bare_ionisation_energy_eV": 9.5, "bare_electron_affinity_eV": 4.08}, "film": {"formula": "TiW", "space_group": "Fd-3m", "lattice_lengths_A": [6.341, 6.341, 6.341], "face": "(100)", "cells_in_the_ending": 1, "outer_planes_before_relaxing": "TiW, TiW at 1.6 Å", "on_the_relaxed_bare_face": "each element's outermost atom lies at a depth of 0.0 Å for Ti and 0.3 Å for W", "note": "The lattice lengths are the unstrained crystal's, and the bare levels the strained film's.", "bare_work_function_eV": 3.89}, "fit": "3 cells of TiW(100) on 2 of BiF₃(010), with [011] along [001], in 59.3 Å² and 144 atoms; the film is strained by +0.8% and −2.5% in the plane and +1.3% along its normal", "values": {"electron_barrier_eV": 0.77, "hole_barrier_eV": 4.65, "work_of_separation_J_per_m2": 2.19, "shortest_distance_across_A": 1.99, "interface_dipole_eV": -0.97}, "standard_errors": {}, "definitions": {"electron_barrier_eV": "The substrate's conduction edge less the Fermi level.", "hole_barrier_eV": "The Fermi level less the substrate's valence edge.", "work_of_separation_J_per_m2": "The energy to part the interface into two relaxed slabs, with the film still strained.", "shortest_distance_across_A": "The shortest distance between an atom of the substrate and one of the film.", "interface_dipole_eV": "How far joining raises the film's levels against the substrate's, from where a common vacuum level puts them."}, "search": ["the learned potential PET-MAD, with D3's dispersion, relaxed 32 placings, and has a work of separation of 2.39 J/m² for this one", "BiF₃ ends, before relaxing and in one cell of its face, in F₂, Bi₂F₂ at 1.3 Å, F₂ at 2.6 Å", "TiW ends, before relaxing and in one cell of its face, in TiW, TiW at 1.6 Å", "TiW's indices are on its ordered cell's axes, and its (100) is the (100) face of its parent bcc"], "other_endings": [], "bonding": "shortest distance across 1.99 Å (Ti–F, the film's atom first); contacts within 1.17 times their covalent radii and 0.7 Å of both atoms' shortest: Ti–F 8.4 per nm² at 1.99–2.12 Å, W–F 6.8 per nm² at 2.13–2.29 Å, Ti–Bi 1.7 per nm² at 2.82 Å, W–Bi 3.4 per nm² at 2.88–3.30 Å", "structure": {"cell_A": [[4.369, 0.0, 0.0], [0.0, 13.561, 0.0], [0.0, 0.0, 48.0]], "symbols": "F F Bi Bi F F F F F F Bi Bi F F F F F F Bi Bi F F F F F F Bi Bi F F F F F F Bi Bi F F F F F F Bi Bi F F F F F F Bi Bi F F F F F F Bi Bi F F F F F F Bi Bi F F F F F F Bi Bi F F F F F F Bi Bi F F F F F F Bi Bi F F F F Ti W Ti W Ti W Ti W Ti W Ti W Ti W Ti W Ti W Ti W Ti W Ti W Ti W Ti W Ti W Ti W Ti W Ti W Ti W Ti W Ti W Ti W Ti W Ti W", "substrate_atoms": 96, "positions_from_the_learned_potential_A": [[2.68, 4.44, 6.98], [3.87, 1.04, 6.98], [3.96, 5.99, 8.26], [2.58, 2.6, 8.26], [0.31, 3.41, 8.31], [1.88, 0.02, 8.32], [3.91, 1.08, 9.6], [2.64, 4.47, 9.6], [0.41, 5.68, 10.57], [1.77, 2.29, 10.57], [0.29, 0.84, 11.87], [1.88, 4.24, 11.87], [4.07, 3.29, 11.88], [2.48, 6.68, 11.88], [1.76, 2.28, 13.19], [0.43, 5.67, 13.19], [2.61, 4.5, 14.16], [3.94, 1.11, 14.16], [4.07, 5.9, 15.46], [2.48, 2.51, 15.46], [0.3, 3.49, 15.46], [1.88, 0.1, 15.46], [3.94, 1.11, 16.76], [2.61, 4.5, 16.76], [0.43, 5.67, 17.73], [1.76, 2.28, 17.73], [0.3, 0.88, 19.03], [1.89, 4.27, 19.03], [4.07, 3.29, 19.03], [2.48, 6.68, 19.03], [1.76, 2.28, 20.33], [0.43, 5.67, 20.33], [2.61, 4.5, 21.31], [3.94, 1.11, 21.31], [4.06, 5.79, 22.64], [2.38, 2.58, 22.62], [0.3, 3.46, 22.56], [1.93, 0.03, 22.64], [4.1, 1.14, 23.93], [2.61, 4.47, 23.77], [0.39, 5.59, 24.87], [1.87, 2.29, 24.97], [0.47, 1.04, 25.98], [0.46, 4.5, 28.0], [3.22, 1.96, 28.3], [2.53, 6.74, 26.06], [1.07, 0.25, 28.34], [3.5, 7.79, 28.34], [2.68, 11.22, 6.98], [3.87, 7.82, 6.98], [3.96, 12.77, 8.26], [2.58, 9.38, 8.26], [0.31, 10.19, 8.31], [1.88, 6.8, 8.32], [3.91, 7.86, 9.6], [2.64, 11.25, 9.6], [0.41, 12.46, 10.57], [1.77, 9.07, 10.57], [0.29, 7.62, 11.87], [1.88, 11.02, 11.87], [4.07, 10.07, 11.88], [2.48, 13.46, 11.88], [1.76, 9.06, 13.19], [0.43, 12.45, 13.19], [2.61, 11.28, 14.16], [3.94, 7.89, 14.16], [4.07, 12.68, 15.46], [2.48, 9.29, 15.46], [0.3, 10.27, 15.46], [1.88, 6.88, 15.46], [3.94, 7.89, 16.76], [2.61, 11.28, 16.76], [0.43, 12.45, 17.73], [1.76, 9.06, 17.73], [0.3, 7.66, 19.03], [1.89, 11.05, 19.03], [4.07, 10.07, 19.03], [2.48, 13.46, 19.03], [1.76, 9.06, 20.33], [0.43, 12.45, 20.33], [2.61, 11.28, 21.31], [3.94, 7.89, 21.31], [4.06, 12.67, 22.49], [2.52, 9.18, 22.53], [0.25, 10.26, 22.61], [1.96, 6.91, 22.65], [4.05, 7.92, 23.96], [2.55, 11.34, 24.04], [0.34, 12.53, 25.21], [1.81, 9.12, 25.09], [0.28, 7.33, 26.08], [2.04, 11.01, 26.12], [4.04, 10.11, 26.24], [2.46, 0.03, 26.15], [1.36, 9.6, 28.24], [3.42, 11.86, 28.33], [0.19, 12.99, 41.02], [2.37, 10.72, 40.77], [0.18, 10.72, 39.42], [2.37, 12.98, 39.4], [2.36, 10.72, 37.82], [0.18, 12.98, 37.78], [2.37, 12.98, 36.2], [0.18, 10.72, 36.19], [0.18, 13.0, 34.63], [2.36, 10.71, 34.64], [0.17, 10.71, 33.04], [2.36, 12.98, 33.07], [2.35, 10.72, 31.48], [0.17, 12.93, 31.48], [2.34, 12.91, 29.68], [0.14, 10.79, 29.99], [0.19, 8.47, 41.02], [2.37, 6.2, 40.77], [0.18, 6.2, 39.42], [2.37, 8.46, 39.4], [2.36, 6.2, 37.82], [0.18, 8.46, 37.78], [2.37, 8.46, 36.2], [0.18, 6.2, 36.19], [0.17, 8.44, 34.62], [2.37, 6.17, 34.58], [0.18, 6.17, 32.91], [2.34, 8.45, 33.04], [2.35, 6.21, 31.31], [0.14, 8.54, 31.48], [2.23, 8.51, 29.66], [0.11, 6.48, 29.95], [0.19, 3.95, 41.02], [2.37, 1.68, 40.77], [0.18, 1.68, 39.42], [2.37, 3.94, 39.4], [2.36, 1.68, 37.82], [0.18, 3.94, 37.78], [2.37, 3.94, 36.2], [0.18, 1.68, 36.19], [0.19, 3.95, 34.57], [2.37, 1.71, 34.6], [0.2, 1.72, 32.94], [2.39, 3.95, 32.89], [2.38, 1.62, 31.46], [0.22, 3.93, 31.23], [2.55, 3.51, 29.49], [0.17, 1.47, 29.94]], "relaxed_positions_A": [[2.68, 4.44, 6.98], [3.87, 1.04, 6.98], [3.96, 5.99, 8.26], [2.58, 2.6, 8.26], [0.31, 3.41, 8.31], [1.88, 0.02, 8.32], [3.91, 1.08, 9.6], [2.64, 4.47, 9.6], [0.41, 5.68, 10.57], [1.77, 2.29, 10.57], [0.29, 0.84, 11.87], [1.88, 4.24, 11.87], [4.07, 3.29, 11.88], [2.48, 6.68, 11.88], [1.76, 2.28, 13.19], [0.43, 5.67, 13.19], [2.61, 4.5, 14.16], [3.94, 1.11, 14.16], [4.07, 5.9, 15.46], [2.48, 2.51, 15.46], [0.3, 3.49, 15.46], [1.88, 0.1, 15.46], [3.94, 1.11, 16.76], [2.61, 4.5, 16.76], [0.43, 5.67, 17.73], [1.76, 2.28, 17.73], [0.3, 0.88, 19.03], [1.89, 4.27, 19.03], [4.07, 3.29, 19.03], [2.48, 6.68, 19.03], [1.76, 2.28, 20.33], [0.43, 5.67, 20.33], [2.61, 4.5, 21.31], [3.94, 1.11, 21.31], [4.07, 5.85, 22.69], [2.42, 2.62, 22.64], [0.33, 3.48, 22.56], [1.91, 0.03, 22.63], [4.07, 1.15, 23.9], [2.66, 4.47, 23.8], [0.45, 5.56, 24.82], [1.83, 2.29, 24.92], [0.46, 1.01, 25.96], [0.35, 4.41, 27.91], [3.18, 1.86, 28.23], [2.61, 6.63, 25.98], [1.0, 0.22, 28.27], [3.36, 7.75, 28.24], [2.68, 11.22, 6.98], [3.87, 7.82, 6.98], [3.96, 12.77, 8.26], [2.58, 9.38, 8.26], [0.31, 10.19, 8.31], [1.88, 6.8, 8.32], [3.91, 7.86, 9.6], [2.64, 11.25, 9.6], [0.41, 12.46, 10.57], [1.77, 9.07, 10.57], [0.29, 7.62, 11.87], [1.88, 11.02, 11.87], [4.07, 10.07, 11.88], [2.48, 13.46, 11.88], [1.76, 9.06, 13.19], [0.43, 12.45, 13.19], [2.61, 11.28, 14.16], [3.94, 7.89, 14.16], [4.07, 12.68, 15.46], [2.48, 9.29, 15.46], [0.3, 10.27, 15.46], [1.88, 6.88, 15.46], [3.94, 7.89, 16.76], [2.61, 11.28, 16.76], [0.43, 12.45, 17.73], [1.76, 9.06, 17.73], [0.3, 7.66, 19.03], [1.89, 11.05, 19.03], [4.07, 10.07, 19.03], [2.48, 13.46, 19.03], [1.76, 9.06, 20.33], [0.43, 12.45, 20.33], [2.61, 11.28, 21.31], [3.94, 7.89, 21.31], [4.01, 12.69, 22.52], [2.58, 9.18, 22.62], [0.23, 10.27, 22.64], [1.95, 6.9, 22.64], [4.0, 7.89, 23.9], [2.55, 11.32, 24.01], [0.33, 12.55, 25.11], [1.82, 9.1, 25.04], [0.38, 7.13, 26.26], [1.97, 10.95, 26.1], [4.0, 10.18, 26.19], [2.44, 0.02, 26.11], [1.39, 9.51, 28.06], [3.3, 11.87, 28.26], [0.1, 12.98, 40.97], [2.28, 10.72, 40.71], [0.1, 10.72, 39.36], [2.28, 12.98, 39.35], [2.28, 10.72, 37.77], [0.1, 12.98, 37.73], [2.28, 12.98, 36.14], [0.1, 10.72, 36.14], [0.09, 13.0, 34.57], [2.27, 10.7, 34.58], [0.08, 10.71, 32.96], [2.27, 12.96, 33.0], [2.25, 10.72, 31.39], [0.07, 12.93, 31.44], [2.24, 12.92, 29.65], [-0.01, 10.82, 29.94], [0.1, 8.46, 40.97], [2.28, 6.2, 40.71], [0.1, 6.19, 39.36], [2.28, 8.45, 39.35], [2.28, 6.2, 37.77], [0.1, 8.46, 37.73], [2.28, 8.46, 36.14], [0.1, 6.2, 36.14], [0.09, 8.43, 34.53], [2.28, 6.17, 34.54], [0.08, 6.16, 32.84], [2.26, 8.45, 32.96], [2.25, 6.2, 31.24], [0.05, 8.53, 31.41], [2.15, 8.52, 29.61], [-0.02, 6.48, 29.88], [0.1, 3.94, 40.97], [2.28, 1.68, 40.71], [0.1, 1.67, 39.36], [2.28, 3.93, 39.35], [2.28, 1.68, 37.77], [0.1, 3.93, 37.73], [2.28, 3.94, 36.14], [0.1, 1.67, 36.14], [0.11, 3.95, 34.51], [2.28, 1.7, 34.56], [0.12, 1.73, 32.9], [2.3, 3.94, 32.83], [2.3, 1.62, 31.44], [0.15, 3.94, 31.17], [2.48, 3.43, 29.47], [0.08, 1.48, 29.89]], "largest_force_eV_per_A": 0.12}, "notes_on_the_results": {"warnings": ["The joined cell has rearranged, moving an atom of F in BiF₃ by 2.7 Å, and another search could end elsewhere.", "The crystals have begun to react or mix, and the values include that. These atoms have lost at least half of their shortest bonds to their own crystal, and are bonded to the other: 1 Bi of BiF₃ (from F to Ti) and 4 F of BiF₃ (from Bi to Ti).", "The comparison with measurements had no search of the whole zone, and took every spin–orbit shift from r²SCAN, so it doesn't test how the edges of BiF₃ are found here."]}, "run_times": ["structure search with the learned potential PET-MAD and D3 (144 atoms): 549 s on 16 vCPUs (Intel Xeon).", "r²SCAN+rVV10 potentials and edges of a bulk crystal in our DFT code (16 atoms): 6 s on 16 vCPUs (AMD EPYC).", "HSE06 band edges of a bulk crystal in our DFT code (16 atoms): 12 s on 16 vCPUs (Intel Xeon).", "r²SCAN+rVV10 relaxation of a slab in our DFT code, 3 runs (48 to 144 atoms): 89 to 1,934 s each on 16 vCPUs (AMD EPYC).", "r²SCAN+rVV10 single point of a slab in our DFT code (144 atoms): 333 s on 60 vCPUs (AMD EPYC).", "r²SCAN+rVV10 single point of a slab in our DFT code, 2 runs (48 to 96 atoms): 83 to 156 s each on 16 vCPUs (AMD EPYC).", "HSE06 band edges of BiF₃, at listed points and over the zone, in our DFT code (16 atoms): 13 s on 16 vCPUs (AMD EPYC).", "HSE06 band edges of BiF₃ over the zone, without and with spin–orbit coupling, each started from r²SCAN, in our DFT code (16 atoms): 72 s on 16 vCPUs (Intel Xeon)."]}